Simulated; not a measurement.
{"series": "Pairs of Sn on a site of In with a defect on a site of In in zinc-blende InP, at the charge 0", "what_changes": "the partner", "about": "These values are gathered from the members' own records, and the series may have further members that aren't given here. A pair of members is compared in the methods that have both. The methods disagree on it if two put it in opposite orders, each by more than any stated margin, and it's otherwise too close to tell if one is within that margin. Signs are counted likewise. A percentage is null where the mean size is within the margin. Agreement between methods doesn't show that they're right.", "quantities": [{"quantity": "the relaxation volume, in Å³", "methods_and_checks": ["Plane-wave PAW DFT, from supercells' stresses, with each method on its own lattice. Against measurements, and as a share of their mean size, HSE06 missed the volumes of 12 dopants in Si, Ge, GaAs and diamond by 20% on average, the pressure shifts of 16 levels in Si, Ge, GaAs and InP by 19%, and the traceless dipoles of 6 defects in Si and diamond by 26%, with every clear sign right. Most of those levels' shifts are largely the band's own. No other host was checked, and so no oxide or nitride."], "members": [{"member": "Be on a site of In", "HSE06": -25.1, "DD-r²SCAN": -24.2, "r²SCAN": -24.6}, {"member": "Cd on a site of In", "HSE06": 0.0, "DD-r²SCAN": -0.1, "r²SCAN": -0.2}, {"member": "Mg on a site of In", "HSE06": -2.6, "DD-r²SCAN": -2.4, "r²SCAN": -2.5}], "agreement": {"margin": 0.7, "all methods": {"on_each_member's_sign": {"agree": 2, "disagree": 0, "too_close_to_tell": 1}, "on_each_pair's_order": {"agree": 3, "disagree": 0}}, "DD-r²SCAN against HSE06": {"on_each_member's_sign": {"agree": 2, "disagree": 0, "too_close_to_tell": 1}, "on_each_pair's_order": {"agree": 3, "disagree": 0}, "mean_difference": 0.333, "mean_absolute_difference_as_percent_of_the_mean_size": 4.3, "mean_absolute_difference_in_changes_between_members_as_percent_of_their_mean_size": 4.0}, "r²SCAN against HSE06": {"on_each_member's_sign": {"agree": 2, "disagree": 0, "too_close_to_tell": 1}, "on_each_pair's_order": {"agree": 3, "disagree": 0}, "mean_difference": 0.133, "mean_absolute_difference_as_percent_of_the_mean_size": 2.9, "mean_absolute_difference_in_changes_between_members_as_percent_of_their_mean_size": 2.8}}}]}